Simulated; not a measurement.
{"series": "Adsorption of the compounds MCl5 on hydroxylated monoclinic HfO₂(-111), with 2.3 terminal OH and 2.3 bridging OH per nm²", "what_changes": "the central atom M", "about": "These values are gathered from the members' own records, and the series may have further members that aren't given here. A pair of members is compared in the methods that have both. The methods disagree on it if two put it in opposite orders, each by more than any stated margin, and it's otherwise too close to tell if one is within that margin. Signs are counted likewise. A percentage is null where the mean size is within the margin. Agreement between methods doesn't show that they're right.", "quantities": [{"quantity": "adsorption energy, in eV", "methods_and_checks": ["Plane-wave PAW DFT, with one adsorbate in a periodic slab's cell. A learned potential proposed the poses, r²SCAN+rVV10 relaxed the best, and the other functionals took its lowest structure, which they relaxed again on metals and left as it was elsewhere, so another form may be lower in them. Each value is for the lowest structure found in which the adsorbate stays whole, counted from the clean slab and the free adsorbate, and is negative for binding. A member that reacted in every start, or in effect in its lowest structure, is missing. Reactions weren't searched for and no barrier was calculated, so a member with no remark on a lower product may be only metastable too. Members can also differ in their cell, as each one's coverage shows, and unlike surfaces in their slab's thickness and in how fully they're ended."], "members": [{"member": "NbCl5", "note": "0.8 per nm²; Nb bonded to the surface's O at 1.86 Å, hydrogen-bonded, with 1 Hf–O and 1 O–H bonds of the slab opened; its class is unchecked against measurements", "r²SCAN+rVV10": -2.92, "rev-vdW-DF2": -2.47, "RPBE-D3": -2.42, "HSE06-D3": -3.22, "ωB97M-V": -3.12}, {"member": "MoCl5", "note": "0.8 per nm²; Mo bonded to the surface's O at 1.74 Å, hydrogen-bonded, with 1 Mo–Cl bond much stretched, with 1 O–H bond of the slab opened; its class is unchecked against measurements; its own record has a doubt", "r²SCAN+rVV10": -3.17, "rev-vdW-DF2": -2.61, "RPBE-D3": -2.69, "HSE06-D3": -3.51, "ωB97M-V": -3.41}, {"member": "TaCl5", "note": "0.8 per nm²; Ta bonded to the surface's O at 1.87 Å, hydrogen-bonded, with 1 Hf–O and 1 O–H bonds of the slab opened; its class is unchecked against measurements", "r²SCAN+rVV10": -2.99, "rev-vdW-DF2": -2.53, "RPBE-D3": -2.43, "HSE06-D3": -3.3, "ωB97M-V": -3.19}, {"member": "WCl5", "note": "0.8 per nm²; W bonded to the surface's O at 1.78 Å, hydrogen-bonded, with 1 O–H bond of the slab opened; the search also met a lower product of a reaction, at -3.62 eV in r²SCAN+rVV10; its class is unchecked against measurements", "r²SCAN+rVV10": -3.23, "rev-vdW-DF2": -2.7, "RPBE-D3": -2.67, "HSE06-D3": -3.59, "ωB97M-V": -3.4}], "agreement": {"margin": 0.05, "all methods": {"on_each_member's_sign": {"agree": 4, "disagree": 0}, "on_each_pair's_order": {"agree": 4, "disagree": 0, "too_close_to_tell": 2}}, "rev-vdW-DF2 against r²SCAN+rVV10": {"on_each_member's_sign": {"agree": 4, "disagree": 0}, "on_each_pair's_order": {"agree": 6, "disagree": 0}, "mean_difference": 0.5, "mean_absolute_difference_as_percent_of_the_mean_size": 16.2, "mean_absolute_difference_in_changes_between_members_as_percent_of_their_mean_size": 36.0}, "RPBE-D3 against r²SCAN+rVV10": {"on_each_member's_sign": {"agree": 4, "disagree": 0}, "on_each_pair's_order": {"agree": 4, "disagree": 0, "too_close_to_tell": 2}, "mean_difference": 0.525, "mean_absolute_difference_as_percent_of_the_mean_size": 17.1, "mean_absolute_difference_in_changes_between_members_as_percent_of_their_mean_size": 27.0}, "HSE06-D3 against r²SCAN+rVV10": {"on_each_member's_sign": {"agree": 4, "disagree": 0}, "on_each_pair's_order": {"agree": 6, "disagree": 0}, "mean_difference": -0.327, "mean_absolute_difference_as_percent_of_the_mean_size": 10.6, "mean_absolute_difference_in_changes_between_members_as_percent_of_their_mean_size": 18.9}, "ωB97M-V against r²SCAN+rVV10": {"on_each_member's_sign": {"agree": 4, "disagree": 0}, "on_each_pair's_order": {"agree": 5, "disagree": 0, "too_close_to_tell": 1}, "mean_difference": -0.203, "mean_absolute_difference_as_percent_of_the_mean_size": 6.6, "mean_absolute_difference_in_changes_between_members_as_percent_of_their_mean_size": 18.9}}}]}